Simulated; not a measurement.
{"material": "Pnma MoO₃(100) on R-3m Ba₃V₂O₈(01-12)", "family": "junctions of semiconductors and insulators", "design": {"substrate": "Ba3V2O8", "film": "MoO3", "fit": 1}, "method": "One abrupt interface between two stoichiometric slabs in vacuum, at 0 K, with the film strained to the substrate. Indices are on the axes of each space group's standard setting. Each crystal was relaxed beforehand in r²SCAN+rVV10 in VASP. The learned potential PET-MAD ranked its faces and endings, and with D3 chose the arrangement, and but for magnetic metals and some other magnets set the film's thinning and inner displacements and each slab's far face, which DFT holds as they are. r²SCAN+rVV10 in our DFT code (PAW, 480 eV, dipole correction) relaxed up to 6 Å on each side of the interface, and the same atoms of each slab alone, for up to three pairs of endings. The values are those of the pair with the highest work of separation less the cost of its two cuts, which is the potential's less what the bare slabs gain in DFT. Band edges are those of the unstrained bulk crystals in HSE06, plus any spin–orbit shift from r²SCAN in VASP, lined up by the atoms' potentials in each slab's middle, and followed to the interface along any field there.", "check_against_measurements": {"summary": "The valence offsets were compared with published measurements on 103 pairs, whatever face was measured, and the conduction offsets on 40, many of them derived from measured gaps. They were 0.91 and 0.93 eV off (root mean square). Half of the valence offsets were within 0.38 eV, but 19 missed by over 1 eV, and the worst by 3.9 eV. Sorted afterwards, those with a face that is said to be made neutral by a partly filled plane, or with a warning of a field, did no better than predicting no change, and those with a gap of over 6 eV were about 1.2 eV off. The work and the dipole are unchecked. About a fifth of the library was added after this comparison: most of its magnets, ordered alloys and semimetals, every crystal of over 24 atoms, and those with Pr, Nd or a noble gas.", "properties": {"valence offset": {"bar": "missed, with a mean error in a change of 0.92 eV, against a bar of 0.35 and 1.76 for predicting no change", "least_change_taken_as_resolved": "0.95 eV"}, "conduction offset": {"bar": "missed, with a mean error in a change of 0.70 eV, against a bar of 0.35 and 1.42 for predicting no change", "least_change_taken_as_resolved": "0.95 eV"}}}, "known_limit": "Our DFT code often warns that a k-mesh, which is shifted off Γ, lacks the crystal's symmetry. For 107 bulk crystals with that warning, the HSE06 gaps were within 0.1 eV of VASP's. Its effect on the slabs is untested.", "warnings": ["Nothing tests how far the two crystals would react in time, or whether this interface could be grown. Other faces, endings or oxygen contents can give very different values."], "caution": "Some of these results are doubtful; see the notes after them.", "substrate": {"formula": "Ba3V2O8", "space_group": "R-3m", "lattice_lengths_A": [5.751, 5.751, 21.286], "face": "(01-12)", "cells_in_the_ending": 1, "outer_planes_before_relaxing": "BaO, O at 0.5 Å, V at 1.2 Å, BaO₄ at 2.1 Å", "on_the_relaxed_bare_face": "each element's outermost atom lies at a depth of 0.0 Å for O, 0.6 Å for Ba and 1.3 Å for V", "hse06_gap_eV": 5.34, "r2scan_rvv10_gap_without_spin_orbit_coupling_eV": 4.16, "spin_orbit_coupling_included": true, "bare_ionisation_energy_eV": 6.83, "bare_electron_affinity_eV": 1.49}, "film": {"formula": "MoO3", "space_group": "Pnma", "lattice_lengths_A": [13.616, 3.687, 3.901], "face": "(100)", "cells_in_the_ending": 1, "outer_planes_before_relaxing": "O, MoO at 1.8 Å, O at 2.2 Å", "on_the_relaxed_bare_face": "each element's outermost atom lies at a depth of 0.0 Å for O and 1.7 Å for Mo", "note": "The lattice lengths are the unstrained crystal's, and the bare levels the strained film's.", "hse06_gap_eV": 3.2, "r2scan_rvv10_gap_without_spin_orbit_coupling_eV": 2.25, "spin_orbit_coupling_included": true, "bare_ionisation_energy_eV": 9.54, "bare_electron_affinity_eV": 6.34}, "fit": "6 cells of MoO₃(100) on 2 of Ba₃V₂O₈(01-12), with [001] along [01-1-1], in 90.1 Å² and 248 atoms; the film is strained by +4.0% and +0.4% in the plane and −2.6% along its normal", "values": {"valence_offset_eV": -1.81, "conduction_offset_eV": -3.95, "work_of_separation_J_per_m2": 0.33, "shortest_distance_across_A": 2.57, "interface_dipole_eV": 0.9, "alignment": "staggered (type II), with the lower conduction edge in MoO₃ and the higher valence edge in Ba₃V₂O₈"}, "standard_errors": {}, "definitions": {"valence_offset_eV": "The film's valence edge less the substrate's.", "conduction_offset_eV": "The film's conduction edge less the substrate's.", "work_of_separation_J_per_m2": "The energy to part the interface into two relaxed slabs, with the film still strained.", "shortest_distance_across_A": "The shortest distance between an atom of the substrate and one of the film.", "interface_dipole_eV": "How far joining raises the film's levels against the substrate's, from where a common vacuum level puts them."}, "search": ["the learned potential PET-MAD, with D3's dispersion, relaxed 32 placings, and has a work of separation of 0.52 J/m² for this one", "Ba₃V₂O₈ ends, before relaxing and in one cell of its face, in BaO, O at 0.5 Å, V at 1.2 Å, BaO₄ at 2.1 Å", "MoO₃ ends, before relaxing and in one cell of its face, in O, MoO at 1.8 Å, O at 2.2 Å"], "other_endings": [], "bonding": "shortest distance across 2.57 Å (O–O, the film's atom first); contacts within 1.17 times their covalent radii and 0.7 Å of both atoms' shortest: O–Ba 6.7 per nm² at 2.73–3.09 Å", "structure": {"cell_A": [[0.0, 7.834, 0.0], [-11.502, 0.0, 0.0], [0.0, 0.0, 51.84]], "symbols": "O Ba O V O O Ba O O V O Ba O O Ba O V O O Ba O O V O Ba O O Ba O V O O Ba O O V O Ba O O Ba O V O O Ba O O V O Ba O O Ba O V O O Ba O O V O Ba O O Ba O V O O Ba O O V O Ba O O Ba O V O O Ba O O V O Ba O O Ba O V O O Ba O O V O Ba O O Mo O O O O Mo O O Mo O O O O Mo O O Mo O O O O Mo O O Mo O O O O Mo O O Mo O O O O Mo O O Mo O O O O Mo O O Mo O O O O Mo O O Mo O O O O Mo O O Mo O O O O Mo O O Mo O O O O Mo O O Mo O O O O Mo O O Mo O O O O Mo O O Mo O O O O Mo O O Mo O O O O Mo O O Mo O O O O Mo O O Mo O O O O Mo O O Mo O O O O Mo O O Mo O O O O Mo O", "substrate_atoms": 104, "positions_from_the_learned_potential_A": [[-5.76, 6.18, 6.69], [-2.88, 5.49, 7.26], [-5.78, 1.03, 7.5], [-5.76, 7.28, 7.98], [-4.29, 3.85, 8.79], [-1.46, 3.85, 8.8], [-2.87, 1.53, 9.02], [-1.45, 7.01, 8.95], [-4.3, 7.02, 8.93], [-5.75, 3.64, 9.67], [-11.5, 2.11, 10.43], [-2.87, 5.39, 10.78], [-5.75, 4.82, 10.92], [-2.88, 0.28, 11.35], [-5.75, 7.56, 11.5], [-2.87, 3.01, 11.84], [-2.88, 1.48, 12.57], [-1.48, 5.93, 13.26], [-4.27, 5.93, 13.26], [-5.75, 3.61, 13.41], [-4.27, 1.3, 13.55], [-1.48, 1.3, 13.55], [-2.88, 5.74, 14.24], [-2.88, 4.2, 14.96], [-0.0, 7.49, 15.26], [-2.88, 6.95, 15.46], [-5.75, 2.38, 15.86], [-2.88, 1.84, 16.07], [-5.75, 5.14, 16.36], [-5.75, 3.59, 17.08], [-4.35, 0.2, 17.77], [-1.4, 0.2, 17.77], [-2.88, 5.72, 17.92], [-1.4, 3.41, 18.06], [-4.35, 3.41, 18.06], [-5.75, 0.02, 18.75], [-0.01, 6.28, 19.36], [-2.91, 1.8, 19.86], [-5.73, 1.15, 20.03], [-2.83, 4.54, 20.35], [-5.74, 4.01, 20.58], [-2.68, 7.25, 20.85], [-2.84, 5.72, 21.61], [-1.41, 2.44, 22.51], [-4.26, 2.43, 22.19], [-5.69, 0.1, 22.63], [-4.34, 5.59, 22.42], [-1.43, 5.47, 22.54], [-2.96, 2.2, 23.32], [-3.06, 0.58, 23.75], [-11.28, 3.94, 24.21], [-3.27, 3.26, 24.59], [-0.01, 6.18, 6.69], [-8.63, 5.49, 7.26], [-0.03, 1.03, 7.5], [-0.01, 7.28, 7.98], [-10.04, 3.85, 8.79], [-7.21, 3.85, 8.8], [-8.62, 1.53, 9.02], [-7.2, 7.01, 8.95], [-10.05, 7.02, 8.93], [-11.5, 3.64, 9.67], [-5.75, 2.11, 10.43], [-8.62, 5.39, 10.78], [-0.0, 4.82, 10.92], [-8.63, 0.28, 11.35], [-11.5, 7.56, 11.5], [-8.62, 3.01, 11.84], [-8.63, 1.48, 12.57], [-7.23, 5.93, 13.26], [-10.03, 5.93, 13.26], [0.0, 3.61, 13.41], [-10.03, 1.3, 13.55], [-7.23, 1.3, 13.55], [-8.63, 5.74, 14.24], [-8.63, 4.2, 14.96], [-5.75, 7.49, 15.26], [-8.63, 6.95, 15.46], [0.0, 2.38, 15.86], [-8.63, 1.84, 16.07], [-11.5, 5.14, 16.36], [0.0, 3.59, 17.08], [-10.1, 0.2, 17.77], [-7.15, 0.2, 17.77], [-8.63, 5.72, 17.92], [-7.15, 3.41, 18.06], [-10.1, 3.41, 18.06], [0.0, 0.02, 18.75], [-5.73, 6.26, 19.31], [-8.61, 1.79, 19.87], [-0.02, 1.19, 20.01], [-8.69, 4.5, 20.37], [-0.0, 3.96, 20.66], [-8.7, 7.2, 20.67], [-8.65, 5.75, 21.56], [-7.19, 2.42, 22.16], [-10.02, 2.19, 22.51], [-0.21, 0.03, 22.44], [-10.09, 5.58, 22.48], [-7.16, 5.62, 22.38], [-8.45, 2.1, 23.31], [-8.07, 0.57, 23.87], [-5.76, 4.01, 24.09], [-8.34, 3.3, 24.5], [-7.57, 2.02, 45.15], [-7.56, 2.22, 43.49], [-7.57, 3.95, 43.3], [-9.49, 1.95, 43.02], [-7.57, 5.82, 41.2], [-9.49, 3.83, 40.94], [-9.47, 5.56, 40.74], [-9.48, 5.74, 39.07], [-7.56, 3.8, 38.52], [-7.56, 3.6, 36.85], [-7.56, 5.79, 36.66], [-9.47, 3.87, 36.38], [-7.55, 3.92, 34.58], [-9.47, 2.0, 34.3], [-9.47, 4.19, 34.1], [-9.47, 3.99, 32.44], [-7.56, 2.04, 31.89], [-7.57, 2.22, 30.24], [-7.55, 3.96, 30.01], [-9.45, 1.97, 29.74], [-7.56, 5.78, 27.9], [-9.5, 3.81, 27.59], [-9.42, 5.55, 27.5], [-9.64, 5.83, 25.85], [-7.57, 5.94, 45.15], [-7.56, 6.13, 43.49], [-7.57, 0.03, 43.3], [-9.49, 5.87, 43.02], [-7.57, 1.9, 41.2], [-9.49, 7.75, 40.94], [-9.47, 1.64, 40.74], [-9.48, 1.83, 39.07], [-7.56, 7.72, 38.52], [-7.56, 7.52, 36.85], [-7.56, 1.87, 36.66], [-9.47, 7.79, 36.38], [-7.55, 0.0, 34.58], [-9.47, 5.92, 34.3], [-9.47, 0.27, 34.1], [-9.47, 0.07, 32.44], [-7.56, 5.96, 31.89], [-7.55, 6.12, 30.23], [-7.53, 0.02, 29.99], [-9.46, 5.87, 29.73], [-7.57, 1.91, 27.74], [-9.44, 7.73, 27.71], [-9.57, 1.61, 27.47], [-10.0, 1.72, 25.85], [-11.4, 2.02, 45.15], [-11.39, 2.22, 43.49], [-11.4, 3.95, 43.3], [-1.82, 1.95, 43.02], [-11.41, 5.82, 41.2], [-1.82, 3.83, 40.94], [-1.8, 5.56, 40.74], [-1.81, 5.74, 39.07], [-11.39, 3.8, 38.52], [-11.39, 3.6, 36.85], [-11.39, 5.79, 36.66], [-1.81, 3.87, 36.38], [-11.38, 3.92, 34.58], [-1.8, 2.0, 34.3], [-1.8, 4.19, 34.1], [-1.8, 3.99, 32.44], [-11.39, 2.04, 31.89], [-11.4, 2.24, 30.24], [-11.39, 3.97, 30.03], [-1.83, 1.96, 29.73], [-11.38, 5.82, 28.02], [-1.78, 3.84, 27.67], [-1.73, 5.57, 27.48], [-1.52, 5.76, 25.82], [-11.4, 5.94, 45.15], [-11.39, 6.13, 43.49], [-11.4, 0.03, 43.3], [-1.82, 5.87, 43.02], [-11.41, 1.9, 41.2], [-1.82, 7.75, 40.94], [-1.8, 1.64, 40.74], [-1.81, 1.83, 39.07], [-11.39, 7.72, 38.52], [-11.39, 7.52, 36.85], [-11.39, 1.87, 36.66], [-1.81, 7.79, 36.38], [-11.38, 0.0, 34.58], [-1.8, 5.92, 34.3], [-1.8, 0.27, 34.1], [-1.8, 0.07, 32.44], [-11.39, 5.96, 31.89], [-11.38, 6.15, 30.24], [-11.38, 0.04, 30.05], [-1.81, 5.89, 29.75], [-11.4, 1.86, 28.09], [-1.85, 7.72, 27.68], [-1.85, 1.62, 27.53], [-1.42, 1.84, 25.91], [-3.73, 2.02, 45.15], [-3.73, 2.22, 43.49], [-3.73, 3.95, 43.3], [-5.65, 1.95, 43.02], [-3.74, 5.82, 41.2], [-5.65, 3.83, 40.94], [-5.64, 5.56, 40.74], [-5.64, 5.74, 39.07], [-3.72, 3.8, 38.52], [-3.72, 3.6, 36.85], [-3.72, 5.79, 36.66], [-5.64, 3.87, 36.38], [-3.72, 3.92, 34.58], [-5.64, 2.0, 34.3], [-5.64, 4.19, 34.1], [-5.63, 3.99, 32.44], [-3.72, 2.04, 31.89], [-3.75, 2.21, 30.23], [-3.73, 3.95, 30.01], [-5.66, 2.0, 29.69], [-3.7, 5.8, 27.89], [-5.63, 3.86, 27.37], [-5.57, 5.61, 27.49], [-5.63, 6.08, 25.86], [-3.73, 5.94, 45.15], [-3.73, 6.13, 43.49], [-3.73, 0.03, 43.3], [-5.65, 5.87, 43.02], [-3.74, 1.9, 41.2], [-5.65, 7.75, 40.94], [-5.64, 1.64, 40.74], [-5.64, 1.83, 39.07], [-3.72, 7.72, 38.52], [-3.72, 7.52, 36.85], [-3.72, 1.87, 36.66], [-5.64, 7.79, 36.38], [-3.72, 0.0, 34.58], [-5.64, 5.92, 34.3], [-5.64, 0.27, 34.1], [-5.63, 0.07, 32.44], [-3.72, 5.96, 31.89], [-3.7, 6.13, 30.24], [-3.75, 0.03, 30.0], [-5.63, 5.84, 29.67], [-3.73, 1.92, 27.84], [-5.64, 7.77, 27.78], [-5.71, 1.63, 27.4], [-5.64, 1.62, 25.71]], "relaxed_positions_A": [[-5.76, 6.18, 6.69], [-2.88, 5.49, 7.26], [-5.78, 1.03, 7.5], [-5.76, 7.28, 7.98], [-4.29, 3.85, 8.79], [-1.46, 3.85, 8.8], [-2.87, 1.53, 9.02], [-1.45, 7.01, 8.95], [-4.3, 7.02, 8.93], [-5.75, 3.64, 9.67], [-11.5, 2.11, 10.43], [-2.87, 5.39, 10.78], [-5.75, 4.82, 10.92], [-2.88, 0.28, 11.35], [-5.75, 7.56, 11.5], [-2.87, 3.01, 11.84], [-2.88, 1.48, 12.57], [-1.48, 5.93, 13.26], [-4.27, 5.93, 13.26], [-5.75, 3.61, 13.41], [-4.27, 1.3, 13.55], [-1.48, 1.3, 13.55], [-2.88, 5.74, 14.24], [-2.88, 4.2, 14.96], [0.0, 7.49, 15.26], [-2.88, 6.95, 15.46], [-5.75, 2.38, 15.86], [-2.88, 1.84, 16.07], [-5.75, 5.14, 16.36], [-5.75, 3.59, 17.08], [-4.35, 0.2, 17.77], [-1.4, 0.2, 17.77], [-2.88, 5.72, 17.92], [-1.4, 3.41, 18.06], [-4.35, 3.41, 18.06], [-5.75, 0.02, 18.75], [-0.0, 6.32, 19.47], [-2.89, 1.77, 19.82], [-5.74, 1.19, 20.0], [-2.82, 4.51, 20.38], [-5.74, 3.99, 20.53], [-2.7, 7.24, 20.93], [-2.82, 5.69, 21.64], [-1.44, 2.24, 22.56], [-4.26, 2.39, 22.23], [-5.72, 0.03, 22.5], [-4.32, 5.54, 22.45], [-1.4, 5.42, 22.56], [-2.99, 2.09, 23.37], [-3.27, 0.52, 23.91], [-11.43, 3.84, 24.15], [-3.19, 3.23, 24.61], [-0.01, 6.18, 6.69], [-8.63, 5.49, 7.26], [-0.03, 1.03, 7.5], [-0.01, 7.28, 7.98], [-10.04, 3.85, 8.79], [-7.21, 3.85, 8.8], [-8.62, 1.53, 9.02], [-7.2, 7.01, 8.95], [-10.05, 7.02, 8.93], [-11.5, 3.64, 9.67], [-5.75, 2.11, 10.43], [-8.62, 5.39, 10.78], [0.0, 4.82, 10.92], [-8.63, 0.28, 11.35], [-11.5, 7.56, 11.5], [-8.62, 3.01, 11.84], [-8.63, 1.48, 12.57], [-7.23, 5.93, 13.26], [-10.03, 5.93, 13.26], [0.0, 3.61, 13.41], [-10.03, 1.3, 13.55], [-7.23, 1.3, 13.55], [-8.63, 5.74, 14.24], [-8.63, 4.2, 14.96], [-5.75, 7.49, 15.26], [-8.63, 6.95, 15.46], [0.0, 2.38, 15.86], [-8.63, 1.84, 16.07], [-11.5, 5.14, 16.36], [0.0, 3.59, 17.08], [-10.1, 0.2, 17.77], [-7.15, 0.2, 17.77], [-8.63, 5.72, 17.92], [-7.15, 3.41, 18.06], [-10.1, 3.41, 18.06], [0.0, 0.02, 18.75], [-5.74, 6.3, 19.41], [-8.6, 1.77, 19.83], [-0.0, 1.23, 19.98], [-8.67, 4.51, 20.38], [0.0, 3.93, 20.57], [-8.78, 7.23, 20.9], [-8.65, 5.7, 21.63], [-7.2, 2.39, 22.22], [-10.01, 2.18, 22.55], [-0.02, -0.09, 22.27], [-10.08, 5.44, 22.55], [-7.16, 5.55, 22.44], [-8.45, 2.07, 23.36], [-8.1, 0.53, 23.94], [-5.74, 3.97, 24.04], [-8.31, 3.26, 24.57], [-7.59, 2.0, 45.11], [-7.59, 2.2, 43.45], [-7.59, 3.94, 43.26], [-9.52, 1.94, 42.97], [-7.6, 5.8, 41.16], [-9.52, 3.82, 40.9], [-9.5, 5.55, 40.69], [-9.5, 5.73, 39.03], [-7.58, 3.79, 38.47], [-7.58, 3.59, 36.81], [-7.58, 5.77, 36.61], [-9.5, 3.85, 36.34], [-7.58, 3.91, 34.53], [-9.5, 1.99, 34.26], [-9.5, 4.17, 34.06], [-9.49, 3.97, 32.4], [-7.58, 2.03, 31.85], [-7.58, 2.22, 30.19], [-7.58, 3.95, 29.99], [-9.49, 1.96, 29.72], [-7.59, 5.78, 27.9], [-9.52, 3.81, 27.61], [-9.5, 5.55, 27.46], [-9.7, 5.75, 25.8], [-7.59, 5.92, 45.11], [-7.59, 6.12, 43.45], [-7.59, 0.02, 43.26], [-9.52, 5.85, 42.97], [-7.6, 1.89, 41.16], [-9.52, 7.73, 40.9], [-9.5, 1.63, 40.69], [-9.5, 1.81, 39.03], [-7.58, 7.7, 38.47], [-7.58, 7.51, 36.81], [-7.58, 1.85, 36.61], [-9.5, 7.77, 36.34], [-7.58, -0.01, 34.53], [-9.5, 5.91, 34.26], [-9.5, 0.25, 34.06], [-9.49, 0.06, 32.4], [-7.58, 5.94, 31.85], [-7.59, 6.13, 30.19], [-7.57, 0.03, 29.99], [-9.49, 5.88, 29.72], [-7.58, 1.9, 27.86], [-9.46, 7.7, 27.69], [-9.53, 1.6, 27.49], [-9.94, 1.76, 25.87], [-11.43, 2.0, 45.11], [-11.42, 2.2, 43.45], [-11.43, 3.94, 43.26], [-1.85, 1.94, 42.97], [-11.43, 5.8, 41.16], [-1.85, 3.82, 40.9], [-1.83, 5.55, 40.69], [-1.84, 5.73, 39.03], [-11.42, 3.79, 38.47], [-11.42, 3.59, 36.81], [-11.42, 5.77, 36.61], [-1.83, 3.85, 36.34], [-11.41, 3.91, 34.53], [-1.83, 1.99, 34.26], [-1.83, 4.17, 34.06], [-1.83, 3.97, 32.4], [-11.42, 2.03, 31.85], [-11.42, 2.24, 30.19], [-11.42, 3.97, 30.0], [-1.85, 1.96, 29.71], [-11.42, 5.8, 27.98], [-1.81, 3.81, 27.63], [-1.82, 5.55, 27.46], [-1.62, 5.74, 25.8], [-11.43, 5.92, 45.11], [-11.42, 6.12, 43.45], [-11.43, 0.02, 43.26], [-1.85, 5.85, 42.97], [-11.43, 1.89, 41.16], [-1.85, 7.73, 40.9], [-1.83, 1.63, 40.69], [-1.84, 1.81, 39.03], [-11.42, 7.7, 38.47], [-11.42, 7.51, 36.81], [-11.42, 1.85, 36.61], [-1.83, 7.77, 36.34], [-11.41, -0.01, 34.53], [-1.83, 5.91, 34.26], [-1.83, 0.25, 34.06], [-1.83, 0.06, 32.4], [-11.42, 5.94, 31.85], [-11.42, 6.15, 30.19], [-11.41, 0.04, 30.02], [-1.84, 5.88, 29.73], [-11.42, 1.84, 28.06], [-1.88, 7.71, 27.67], [-1.82, 1.61, 27.49], [-1.42, 1.78, 25.87], [-3.76, 2.0, 45.11], [-3.75, 2.2, 43.45], [-3.76, 3.94, 43.26], [-5.68, 1.94, 42.97], [-3.76, 5.8, 41.16], [-5.68, 3.82, 40.9], [-5.66, 5.55, 40.69], [-5.67, 5.73, 39.03], [-3.75, 3.79, 38.47], [-3.75, 3.59, 36.81], [-3.75, 5.77, 36.61], [-5.67, 3.85, 36.34], [-3.74, 3.91, 34.53], [-5.66, 1.99, 34.26], [-5.66, 4.17, 34.06], [-5.66, 3.97, 32.4], [-3.75, 2.03, 31.85], [-3.76, 2.22, 30.19], [-3.75, 3.95, 29.99], [-5.67, 2.0, 29.69], [-3.75, 5.78, 27.89], [-5.67, 3.84, 27.4], [-5.66, 5.59, 27.46], [-5.67, 6.02, 25.83], [-3.76, 5.92, 45.11], [-3.75, 6.12, 43.45], [-3.76, 0.02, 43.26], [-5.68, 5.85, 42.97], [-3.76, 1.89, 41.16], [-5.68, 7.73, 40.9], [-5.66, 1.63, 40.69], [-5.67, 1.81, 39.03], [-3.75, 7.7, 38.47], [-3.75, 7.51, 36.81], [-3.75, 1.85, 36.61], [-5.67, 7.77, 36.34], [-3.74, -0.01, 34.53], [-5.66, 5.91, 34.26], [-5.66, 0.25, 34.06], [-5.66, 0.06, 32.4], [-3.75, 5.94, 31.85], [-3.74, 6.13, 30.19], [-3.77, 0.03, 29.98], [-5.67, 5.85, 29.68], [-3.76, 1.9, 27.85], [-5.67, 7.75, 27.76], [-5.67, 1.62, 27.41], [-5.69, 1.64, 25.73]], "largest_force_eV_per_A": 0.096}, "notes_on_the_results": {"warnings": ["The slab of Ba₃V₂O₈ carries a field, by which its levels are put 0.23 eV higher at the interface than in its middle. The values are less sure for that.", "The joined cell has next to no gap in r²SCAN, so the offsets depend on how the states there are filled."]}, "run_times": ["structure search with the learned potential PET-MAD and D3 (248 atoms): 618 s on 16 vCPUs (Intel Xeon).", "r²SCAN+rVV10 potentials and edges of a bulk crystal in our DFT code, 2 runs (13 to 16 atoms): 6 s each on 16 vCPUs (AMD EPYC).", "HSE06 band edges of a bulk crystal in our DFT code, 2 runs (13 to 16 atoms): 13 to 21 s each on 16 vCPUs (AMD EPYC, Intel Xeon).", "r²SCAN+rVV10 relaxation of a slab in our DFT code, 3 runs (104 to 248 atoms): 119 to 2,769 s each on 16 vCPUs (Intel Xeon).", "r²SCAN+rVV10 single point of a slab in our DFT code, 3 runs (104 to 248 atoms): 144 to 876 s each on 16 vCPUs (Intel Xeon)."]}